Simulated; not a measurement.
{"formula": "CePa4O10", "space_group": "I4/mmm", "property": "a calculation that gave no result", "of": {"calculation": "the phonons' Boltzmann equation", "settings": {"functional": "r2SCAN", "temperature": 300, "grain": 100}}, "method": {"name": "the phonons' Boltzmann equation, for the crystal as relaxed in r²SCAN", "program": "dft"}, "notes": ["The remaining notes are on the crystal's structure and ground state.", "Few compounds of Pa have been made, so a missing competing phase is likelier than usual.", "r²SCAN leaves the 4f electron of trivalent Ce at the Fermi level, which can make an insulator a metal. A partly filled 4f shell has several states in r²SCAN, and a calculation can end in one that is up to 0.1 eV per atom above the lowest.", "r²SCAN can give a metal moments that are too large, or that the real one lacks, and can choose the wrong order."], "caution": "The crystal's structure or ground state is in some doubt; see the notes after the results.", "structure": {"cell": {"a": 3.853, "c": 27.444}, "sites": [["Ce", "2a", 0, 0, 0], ["Pa", "4e", 0, 0, 0.2004], ["Pa", "4e", 0, 0, 0.4004], ["O", "4d", 0, 0.5, 0.25], ["O", "8g", 0, 0.5, 0.0548], ["O", "8g", 0, 0.5, 0.1511]], "relaxed_in": "r²SCAN", "starting_structure": "a guess, made by putting other elements into another crystal's structure, and relaxing or resizing it with learned potentials"}, "ground_state": {"method": "r²SCAN", "program": "dft", "energy_above_hull_meV_per_atom": 18, "magnetic_order": "antiferromagnetic", "kind_of_order_is_decided_in_this_method": false}, "notes_on_the_results": {"notes": ["The conductivity isn't settled, since in 2 of the first 2 pairs of displaced supercells the electrons settled with other magnetic moments than the crystal's at rest. The supercells have other k-points and another smearing than the ground state, which can change a metal's moments too.", "The remaining notes are on the crystal's structure and ground state.", "The magnetic order is undecided, since the lowest states are too close to rank with confidence.", "In its magnetic order, a distortion shifts atoms by up to 0.01 Å, which is averaged out in the structure that is given.", "r²SCAN puts the filled 5f levels of protactinium too high and the empty ones too low, which can close a gap. Such salts are usually insulators, so the real crystal may well have a gap.", "Spin–orbit coupling takes the ground state's density of states at the Fermi level from 0.63 to 0.82 per eV per atom. So large a change may come from a sharp peak, and is then unreliable."]}, "run_times": {"this_calculation": ["Drawing of randomly displaced supercells: 2 s on 4 vCPUs (AMD EPYC).", "r²SCAN single point (150 atoms, 16 k-points, spin-polarised): 15 min on 32 vCPUs (Intel Xeon).", "r²SCAN single point, 3 runs (spin-polarised): from 5.4 min (90 atoms, 18 k-points) to 61 min (150 atoms, 16 k-points) on 16 vCPUs, summing to 88 min.", "Together these used 31 vCPU-hours."]}}